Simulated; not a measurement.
{"formula": "BaBON", "space_group": "P2_1/c", "property": "band gap", "method": {"name": "HSE06, without phonons or spin–orbit coupling, but for the values that name the coupling", "program": "dft", "known_error": "In our tests on crystals other than halides to which it gave 4 to 6 eV, HSE06 missed 14 measured band gaps by 0.4 eV on average, nearly always too narrow, and 28 edges of absorption by as much, either way."}, "values": {"band_gap_eV": 4.07, "gap_type": "direct", "valence_top_at": "Γ", "conduction_bottom_at": "Γ", "least_direct_gap_eV": 4.07, "band_gap_with_spin_orbit_eV": 4.07}, "structure": {"cell": {"a": 6.846, "b": 8.213, "c": 14.41, "beta": 117.88}, "sites": [["Ba", "4e", 0.1985, 0.1243, 0.3181], ["Ba", "4e", 0.2596, 0.1343, 0.6051], ["Ba", "4e", 0.2633, 0.6112, 0.6091], ["B", "4e", 0.1783, 0.0238, 0.8866], ["B", "4e", 0.1867, 0.7264, 0.893], ["B", "4e", 0.3392, 0.6279, 0.2927], ["O", "4e", 0.1733, 0.1597, 0.9441], ["O", "4e", 0.1896, 0.5948, 0.9565], ["O", "4e", 0.4747, 0.6291, 0.2422], ["N", "4e", 0.0756, 0.6252, 0.4001], ["N", "4e", 0.2766, 0.0305, 0.816], ["N", "4e", 0.288, 0.7156, 0.8238]], "relaxed_in": "r²SCAN", "starting_structure": "a guess, made by putting other elements into another crystal's structure, and relaxing or resizing it with learned potentials"}, "ground_state": {"method": "r²SCAN", "program": "dft", "energy_above_hull_meV_per_atom": 0, "band_gap_eV": 3.2, "magnetic_order": "none"}, "notes_on_the_results": {"notes": ["Spin–orbit coupling doesn't change the gap in r²SCAN on this structure, and so is taken not to change HSE06's."]}, "run_times": {"this_property": ["HSE06 single point with band energies (48 atoms, 8 k-points, bands at 4 k-points): 32 s on 32 vCPUs (AMD EPYC).", "r²SCAN+SOC single point with band energies (48 atoms, 18 k-points, with a search for the band edges over many further k-points): 61 s on 16 vCPUs (AMD EPYC).", "Together these used 33 vCPU-minutes.", "Of these, the runs added for a study of the band edges with spin–orbit coupling (methods run: r²SCAN+SOC) used 16 vCPU-minutes.", "A calculation may also rest on runs that weren't added for it."]}}